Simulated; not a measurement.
{"property": "nucleation of a metal on a surface: a small cluster, flat against heaped", "metal": "Al", "atoms": 6, "substrate": "β-Si₃N₄(10-10) with 4.5 NH₂ and 4.5 NH per nm²", "series": ["Al clusters on β-Si₃N₄(10-10) with 4.5 NH₂ and 4.5 NH per nm², by the number of atoms", "Clusters of 6 atoms on β-Si₃N₄(10-10) with 4.5 NH₂ and 4.5 NH per nm², by the metal", "Clusters of 6 Al atoms, by the substrate"], "slab": "The slab was cut from the bulk crystal, with six planes of Si. Its lowest layers are held at the bulk's places, and their cut bonds are capped with H. Its top was annealed with the learned potential PET-MAD-S 1.6, and r²SCAN+rVV10 then chose among several forms. Its cell has 120 atoms.", "method": "Plane-wave PAW DFT, with a dipole correction, a 2×2 k-mesh and 0.03 eV of Gaussian smearing, from which the energies are extrapolated to none. r²SCAN+rVV10 (cutoff 510 eV) chose the structures. PBEsol (510 eV) and rev-vdW-DF2 (510 eV) relaxed those again wherever they give a value, with no wider search. All are on r²SCAN+rVV10's lattice. HSE06+D3(BJ) (510 eV) gives single points on r²SCAN+rVV10's structures. In the DFT code each final energy had a search for lower electronic states with collinear spins, which doesn't try every magnetic order. There is no spin–orbit, zero-point or thermal term, and no vibrations were calculated. The free atom is in each method's lowest state, which needn't be the real atom's.", "search": "The learned potentials PET-MAD-S v1.6.0 and PET-OMat-S v1.0.0 (with D3) and a third one relaxed 510 random, grown and altered starts, and any that split or came within 4.3 Å of its periodic image was dropped. r²SCAN+rVV10 at 450 eV on a 1×1 k-mesh shifted off Γ began to relax 19 of their low structures, and went on with 6, of which 3 had the full settings. A potential also chose some of the relaxations' steps, but every structure here ends on DFT's own forces (at most 0.06 eV/Å, or 0.08 in the other relaxed methods).", "definitions": "A cluster is heaped if an atom sits on top of others, or stands over 1.2 Å above one and clearly further from the slab, so an upright one counts. Any other is called flat, and can be tilted, puckered or even three-dimensional. Either may be a saddle. One under which a bond of the slab has parted counts apart, as reacted. Reactions, alloying and defects weren't searched for. But for their difference, the energies are of the lower of flat and heaped, and a positive binding is a gain.", "known_errors": "This method missed our own marks against measurements. In r²SCAN+rVV10, dimers' binding on metals had a median error of 47% (0.09 eV; always guessing the measured median gives 34%), too strong in 6 of 14, with the right sign in 10 of 11 changes over 0.1 eV. Lone atoms' binding, nearly all on metals, had a median error of 26% (0.53 eV; always guessing the measured median gives 15%), too strong in 21 of 26, with the right sign in 48 of 62 changes over 0.1 eV. Whether the flat cluster of six is the lower gave the observed wetting in 50 of 59 pairs, and wrongly said 'wets' in 9 and 'does not wet' in 0, while guessing that metals alone are wetted gets 50. No nitride, silica or passivated face was among these. A search of twice the effort from another seed, on 25 random pairs of this sort, ended over 0.1 eV lower for 8 of 129 structures and as much higher for 1 (by at most 1.2 eV, or 11% of that one's binding against free atoms). It found 6 forms that the first hadn't, and missed 3. With a denser mesh (and a metal one layer thicker) or a wider sheet, the binding per atom of 12 clusters of four against free atoms moved by at most 0.09 eV (2%). Heaped less flat moved by at most 0.11 eV (10% of its mean size), but for one case whose new search missed the lowest heap, by 2.0 eV.", "doubts": ["Some of these results are doubtful; see the notes after them."], "note": "Its flat form's atoms differ in height by 1.0 Å, so that form isn't a level layer.", "energies_eV": {"heaped less flat, for the whole cluster (positive if flat is lower)": {"r²SCAN+rVV10": -0.87, "HSE06+D3(BJ)": -0.77}, "binding per atom, against lone adatoms": {"r²SCAN+rVV10": 1.25, "PBEsol": 1.33, "rev-vdW-DF2": 1.11, "HSE06+D3(BJ)": 1.19}, "binding of the last atom, against a lone adatom": {"r²SCAN+rVV10": 1.8, "PBEsol": 2.02, "rev-vdW-DF2": 1.58}, "energy per atom over the bulk metal": {"r²SCAN+rVV10": 1.19, "PBEsol": 1.2, "rev-vdW-DF2": 1.04}, "binding per atom, against free atoms": {"r²SCAN+rVV10": 2.55, "PBEsol": 2.61, "rev-vdW-DF2": 2.31, "HSE06+D3(BJ)": 2.53}, "binding against two clusters, of 4 and 2 atoms": {"r²SCAN+rVV10": 1.9, "PBEsol": 2.15, "rev-vdW-DF2": 1.66, "HSE06+D3(BJ)": 1.64}, "binding against two clusters, of 3 and 3 atoms": {"r²SCAN+rVV10": 1.72, "PBEsol": 2.11, "rev-vdW-DF2": 1.55}}, "agreement_on_the_sign": {"heaped less flat, for the whole cluster (positive if flat is lower)": "all 2 methods agree", "binding per atom, against lone adatoms": "all 4 methods agree"}, "changes_of_form": ["In PBEsol the flat cluster became heaped.", "In rev-vdW-DF2 the flat cluster became heaped."], "structures_in_r²SCAN+rVV10": {"surface_cell_ang": [[11.56, 0.0], [-1.57, 11.45]], "flat": {"shape": "three-dimensional", "raised_atoms": 0, "distances_between_neighbours_ang": [2.57, 2.57, 2.59, 2.59, 2.59, 2.59, 2.63, 2.74, 2.8], "each_atom's_nearest_in_the_slab_ang": ["N 2.02", "H 2.83, H 2.93", "H 2.78, H 3.06", "H 2.79, H 2.99", "H 2.77, H 3.09", "N 2.00"], "heights_over_the_clean_slab's_highest_atom_but_H_ang": [0.58, 1.41, 1.56, 1.28, 1.34, 0.79], "largest_move_of_a_slab_atom_but_H_ang": 0.43, "bader_charge_e": 0.39, "atoms'_Hirshfeld_moments_muB": [0.1, 0.0, 0.0, 0.0, -0.1, 0.0], "moment_of_the_cell_muB": 0.0, "highest_filled_and_lowest_empty_level_on_the_mesh_from_the_vacuum_eV": [-4.21, -3.46], "binding_within_the_cluster_lifted_off_and_frozen_eV": 11.04, "binding_of_that_frozen_cluster_to_the_slab_eV": 3.36, "distance_to_its_periodic_image_ang": 7.0, "atoms_from_its_middle_ang": ["Al 2.20 0.20 -0.58", "Al 2.66 -2.21 0.25", "Al 0.27 -1.22 0.40", "Al -0.25 1.35 0.12", "Al -2.69 2.17 0.18", "Al -2.19 -0.29 -0.37"], "nearest_slab_atoms_ang": ["N -3.39 -1.73 -1.09", "N 3.35 1.78 -1.11", "H 2.76 2.60 -0.83", "H -4.33 -1.56 -0.71", "H -3.01 -2.65 -0.80", "H 4.22 1.79 -0.58", "H -2.15 1.58 -2.47", "H -0.95 -3.52 -0.57", "H 0.58 3.88 -0.71", "H 4.90 -0.61 -0.75", "H 1.89 -1.94 -2.46", "H -0.14 -0.17 -2.45", "N 2.58 0.82 -3.56", "H -1.53 4.88 -0.78", "Si -3.50 -1.76 -2.89", "H -5.32 0.40 -0.51", "Si 3.64 2.01 -2.89", "N 1.51 3.85 -1.12", "H -4.27 3.45 -2.47"]}, "heaped": {"shape": "three-dimensional", "raised_atoms": 4, "distances_between_neighbours_ang": [2.5, 2.51, 2.53, 2.55, 2.56, 2.57, 2.61, 2.69, 2.94, 3.01, 3.07, 3.27], "each_atom's_nearest_in_the_slab_ang": ["H 2.79, H 2.80", "H 2.77, H 2.89, H 3.18", "N 2.09, H 2.30", "H 3.41", "N 2.02, N 2.06", "H 3.22"], "heights_over_the_clean_slab's_highest_atom_but_H_ang": [2.3, 1.47, -0.1, 1.7, 0.72, 2.5], "largest_move_of_a_slab_atom_but_H_ang": 0.25, "atoms'_Hirshfeld_moments_muB": [0.0, 0.0, 0.0, 0.0, 0.0, 0.0], "moment_of_the_cell_muB": 0.0, "highest_filled_and_lowest_empty_level_on_the_mesh_from_the_vacuum_eV": [-4.06, -3.24], "binding_within_the_cluster_lifted_off_and_frozen_eV": 12.01, "binding_of_that_frozen_cluster_to_the_slab_eV": 3.26, "distance_to_its_periodic_image_ang": 7.9, "atoms_from_its_middle_ang": ["Al -0.87 -1.77 0.87", "Al -2.10 0.32 0.04", "Al -0.16 -0.23 -1.53", "Al 1.46 -1.10 0.27", "Al 1.72 1.40 -0.72", "Al -0.05 1.38 1.07"], "nearest_slab_atoms_ang": ["N 3.61 1.52 -1.42", "N 1.55 3.31 -1.44", "N 0.07 -0.49 -3.59", "H 0.83 -1.19 -3.38", "H 0.62 3.65 -1.12", "H 4.09 2.31 -0.99", "H 4.17 0.70 -1.13", "H 2.22 3.93 -0.99", "H -2.10 1.26 -2.70", "H -3.12 -2.13 -0.75", "H -0.62 -3.96 -0.86", "H -5.12 -0.16 -0.82", "Si 1.06 0.79 -4.31", "Si 3.77 1.63 -3.20", "Si 1.58 3.54 -3.20", "N -2.13 1.44 -3.71"]}}, "states_in_HSE06+D3(BJ)": {"flat": {"moment_of_the_cell_muB": 0.0, "highest_filled_and_lowest_empty_level_on_the_mesh_from_the_vacuum_eV": [-4.23, -3.34]}, "heaped": {"moment_of_the_cell_muB": 0.0, "highest_filled_and_lowest_empty_level_on_the_mesh_from_the_vacuum_eV": [-4.17, -3.01]}, "clean slab": {"band_edges_from_the_vacuum_on_a_2x2_mesh_through_Gamma_eV": [-5.44, -0.76]}, "D3's_part_of_heaped_less_flat_which_can_jump_with_coordination_eV": 0.25}, "lone_adatom": {"binding_against_the_free_atom_eV": {"r²SCAN+rVV10": 1.29, "PBEsol": 1.28, "rev-vdW-DF2": 1.2, "HSE06+D3(BJ)": 1.34}, "in_r²SCAN+rVV10": {"each_atom's_nearest_in_the_slab_ang": ["N 2.17, N 2.18"], "heights_over_the_clean_slab's_highest_atom_but_H_ang": [0.94], "largest_move_of_a_slab_atom_but_H_ang": 0.24, "bader_charge_e": 0.23, "atoms'_Hirshfeld_moments_muB": [0.6], "moment_of_the_cell_muB": 1.0, "highest_filled_and_lowest_empty_level_on_the_mesh_from_the_vacuum_eV": [-2.32, -1.63]}}, "free_atom's_unpaired_electrons": {"r²SCAN+rVV10": 1.0, "PBEsol": 1.0, "rev-vdW-DF2": 1.0, "HSE06+D3(BJ)": 1.0}, "bulk_metal_cohesive_energy_eV": {"r²SCAN+rVV10": 3.74, "PBEsol": 3.81, "rev-vdW-DF2": 3.35}, "clean_slab_in_r²SCAN+rVV10": {"band_edges_from_the_vacuum_on_a_2x2_mesh_through_Gamma_eV": [-4.8, -0.71]}, "other_runs": "Those of the lone adatom, the clean slab and the other references are in this pair's record of two atoms, and each smaller cluster's in its own.", "notes_on_the_results": {"doubts": ["Under the lone adatom, a slab atom over 4.5 Å away moved by 1.1 Å, so its energy may include a change of the surface itself."]}, "run_times": ["relaxations with a learned potential, and not DFT, 5 runs (126 atoms): 1 to 46 s each on one shared H100.", "search for a cluster's structures on the learned potential PET-MAD-S v1.6.0 (126 atoms): 1,267 s on 8 vCPUs (AMD EPYC).", "search for a cluster's structures on the learned potential PET-OMat-S v1.0.0 (126 atoms): 750 s on 8 vCPUs (AMD EPYC).", "r²SCAN+rVV10 points of a first look at a cluster, in the DFT code, 8 runs (126 atoms): 11 to 14 s each on one H100.", "r²SCAN+rVV10 points of a first look at a cluster (first steps chosen on PET-MAD-S v1.6.0, corrected to them), in the DFT code, 6 runs (126 atoms): 20 to 29 s each on one H100.", "r²SCAN+rVV10 points of a first look at a cluster (first steps chosen on PET-OMat-S v1.0.0, corrected to them), in the DFT code, 5 runs (126 atoms): 20 to 24 s each on one H100.", "r²SCAN+rVV10 points that relax a cluster (first steps chosen on PET-MAD-S v1.6.0, corrected to them), in the DFT code (126 atoms): 17 s on one H100.", "r²SCAN+rVV10 points that relax a cluster, in the DFT code, 5 runs (126 atoms): 11 to 14 s each on one H100.", "r²SCAN+rVV10 points that relax a cluster, with the search for lower states (first steps chosen on PET-MAD-S v1.6.0, corrected to them), in the DFT code (126 atoms): 89 s on one H100.", "r²SCAN+rVV10 points that relax a cluster, with the search for lower states, in the DFT code, 2 runs (126 atoms): 17 to 24 s each on one H100.", "PBEsol points that relax a cluster, with the search for lower states (first steps chosen on PET-MAD-S v1.6.0, corrected to them), in the DFT code (126 atoms): 52 s on one H100.", "rev-vdW-DF2 points that relax a cluster, with the search for lower states (first steps chosen on PET-MAD-S v1.6.0, corrected to them), in the DFT code (126 atoms): 56 s on one H100.", "HSE06+D3(BJ) single point of a cluster on its slab, with the search for lower states, in the DFT code, 2 runs (126 atoms): 40 to 78 s each on one H100.", "r²SCAN+rVV10 single points of a cluster lifted off its slab, with the search for lower states, in the DFT code, 2 runs (6 atoms): 12 to 13 s each on one H100.", "PBEsol points that relax a cluster, with the search for lower states, in the DFT code (126 atoms): 24 s on one H100.", "rev-vdW-DF2 points that relax a cluster, with the search for lower states, in the DFT code (126 atoms): 27 s on one H100."]}